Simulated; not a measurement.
{"formula": "NbMn4Pt15", "space_group": "P4/mmm", "property": "magnetocrystalline anisotropy and orbital moments", "method": {"name": "r²SCAN with spin–orbit coupling, in the projected form, by second variation, summed by tetrahedra", "program": "dft", "known_error": "On 20 ferromagnetic metals in our tests, given their measured structures and orders, it had the measured easy direction for 16 and the anisotropy constant within a factor of two for 10, but another order can reverse its sign. r²SCAN has no unique form for spins that can tilt. On 60 random magnets with small cells, in the DFT code but with smearing, older PAW data and coarser k-meshes, the spin–orbit part in its multicollinear form, which we trust less, differed from the projected form's by a median of 21%, and had the other sign for 6. In the projected form, second variation came within 10% of self-consistent runs for 56 of the 58 of those that had both."}, "notes": ["These values belong to the calculated collinear order, which may well not be the real one, and another order would have others.", "With so heavy an element, second variation can be a third off a self-consistent result.", "The anisotropy is for 0 K, and includes the dipolar energy. We haven't tested the orbital moments against measurements.", "An element's sites are numbered as they come in the structure.", "The remaining notes are on the crystal's structure and ground state.", "r²SCAN can give a metal moments that are too large, or that the real one lacks, and can choose the wrong order."], "caution": "The crystal's structure or ground state is in some doubt; see the notes after the results.", "values": {"anisotropy_constant_MJ_per_m3": -0.32, "anisotropy_energy_meV_per_magnetic_atom": -0.15, "easy_plane_at_right_angles_to": "c", "direction_is_clear_of_the_k_point_error": true, "field_that_turns_it_out_of_the_plane_T": 1.1, "spin_magnetisation_T": 0.73, "orbital_moments_μB": {"spins along c": {"Nb": 0.005, "Mn1": 0.024, "Mn2": 0.022, "Pt1": 0.008, "Pt2": 0.026, "Pt3": 0.019, "Pt4": 0.031, "Pt5": 0.014, "Pt6": 0.022}, "spins along a": {"Nb": 0.003, "Mn1": 0.025, "Mn2": 0.02, "Pt1": 0.011, "Pt2": 0.029, "Pt3": 0.006, "Pt4": 0.029, "Pt5": 0.012, "Pt6": 0.024}}}, "structure": {"cell": {"a": 3.927, "c": 19.59}, "sites": [["Nb", "1a", 0, 0, 0], ["Mn", "2g", 0, 0, 0.2042], ["Mn", "2g", 0, 0, 0.4009], ["Pt", "1c", 0.5, 0.5, 0], ["Pt", "2e", 0, 0.5, 0.5], ["Pt", "2h", 0.5, 0.5, 0.2009], ["Pt", "2h", 0.5, 0.5, 0.4007], ["Pt", "4i", 0, 0.5, 0.0998], ["Pt", "4i", 0, 0.5, 0.3014]], "relaxed_in": "r²SCAN", "starting_structure": "a guess, made by putting other elements into another crystal's structure, and relaxing or resizing it with learned potentials"}, "ground_state": {"method": "r²SCAN", "program": "dft", "energy_above_hull_meV_per_atom": 3, "magnetic_order": "ferromagnetic", "kind_of_order_is_decided_in_this_method": false}, "notes_on_the_results": {"notes": ["Spin–orbit coupling is added to the collinear state by second variation. In r²SCAN the spin moments within atomic spheres are Mn1 4.15, Mn2 4.07, Pt1 0.06, Pt2 0.24, Pt3 0.17, Pt4 0.24, Pt5 0.10, Pt6 0.23 μB.", "The spins lie in the plane at right angles to c. Along c they cost 0.153 meV per magnetic atom more, so K = −0.324 MJ/m³, to within about 0.115 from the k-points and how they are summed.", "In meV per magnetic atom, the energy along a less that along c is made of −0.238 from spin–orbit coupling in second variation with smearing, +0.108 from removing the smearing and −0.023 from the dipolar fields between the atoms (without a sample's shape). Half the change in each element's spin–orbit energy is Nb −0.022, Mn +0.052, Pt −0.262. That splits what two elements cause together equally between them, and would add up to the first part if second order were exact.", "Orbital moments are means over a site's atoms, projected on orthogonalised (Löwdin) atomic orbitals, in second variation, and positive where parallel to the atom's spin.", "As a magnet it has no easy axis, and so no magnetic hardness.", "The dipolar part is summed over the spin density of the run without spin–orbit coupling. It leaves out each atom's field on itself, taking an atom to be all the points that lie nearest to it.", "In its projected form, r²SCAN sees the spin density only along the direction that is being tested, so a tilt of the spins away from that direction has no exchange field.", "The finest k-mesh has 4,374 points. The directions' energies are summed on it by tetrahedra, which have no smearing but converge more slowly with the k-mesh. The density, the spin and orbital moments and the elements' shares have a Gaussian smearing of 0.1 eV. The PAW data and the cutoff, of 627 eV, are the defaults of the DFT code.", "The remaining notes are on the crystal's structure and ground state.", "The magnetic order is undecided, since the lowest states are too close to rank with confidence."]}, "run_times": {"this_property": ["r²SCAN single point (20 atoms, 162 k-points, spin-polarised): 47 s on 8 vCPUs (Intel Xeon).", "NumPy and SciPy, dipolar sum over the spin density: 13 s on 8 vCPUs (Intel Xeon).", "r²SCAN single point with force-theorem magnetic anisotropy, continued from the converged state, 3 runs (20 atoms, 162 k-points, spin-polarised): from 2.8 min to 19 min (4,374-point k-mesh for the non-self-consistent bands) on 8 vCPUs (Intel Xeon), summing to 29 min.", "Together these used 4.0 vCPU-hours."]}}